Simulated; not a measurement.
{"formula": "Bi3O4At", "space_group": "P4/mmm", "property": "Bader charges", "method": {"name": "r²SCAN, with Bader's analysis of the density", "program": "our DFT code", "known_error": "In our tests on over 100 crystals, our DFT code's and VASP's mean charges of an element differed by 0.01 e in the median, and by about 0.3 e at most, in perchlorates, where our DFT code's match a calculation with all the electrons."}, "notes": ["Sites are numbered by element in the order of the structure's list, and are given only where an element's atoms differ by 0.05 e or more.", "A Bader charge is not an oxidation state: in a salt it's usually smaller, and in an alloy it also counts how the atoms share the space.", "Our own script averages the atoms' charges, and gives any maximum of the density on a bond between two like atoms of a non-metal or metalloid to those atoms.", "The values leave out spin–orbit coupling.", "The remaining notes are on the crystal's structure and ground state.", "Nearly all the compounds of At from which the hull is built are copies of like elements' compounds, so a missing competing phase is likelier than usual.", "Spin–orbit coupling, left out unless a result names it, is strong in At. In our r²SCAN tests it raised four astatides' formation energies by 0.2 eV per At atom, lowered KAtF₄'s by as much, and narrowed the astatides' gaps by up to 0.9 eV.", "The ground state's two gaps alone don't show whether spin–orbit coupling has inverted the bands.", "With spin–orbit coupling a gap in r²SCAN is usually too narrow, unless the bands are inverted, so it needn't be nearer the real one than the gap without."], "structure": {"cell": {"a": 3.994, "c": 9.909}, "sites": [["Bi", "1a", 0, 0, 0], ["Bi", "2h", 0.5, 0.5, 0.2546], ["O", "4i", 0, 0.5, 0.1484], ["At", "1b", 0, 0, 0.5]], "relaxed_in": "r²SCAN", "starting_structure": "a guess, made by putting other elements into another crystal's structure, with its cell estimated from like compounds, by learned potentials and a fit to DFT's volumes"}, "values": {"mean_charges_e": {"Bi": 1.87, "O": -1.26, "At": -0.58}, "charges_of_unlike_sites_e": {"Bi1": 2.01, "Bi2": 1.79}, "mean_basin_volumes_Å3": {"Bi": 19.8, "O": 13.8, "At": 43.5}}, "ground_state": {"method": "r²SCAN", "program": "our DFT code", "energy_above_hull_meV_per_atom": 26, "magnetic_order": "none"}, "notes_on_the_results": {"notes": ["The remaining notes are on the crystal's structure and ground state.", "Another structure of this formula, one built by analogy with a form of Bi₃O₄I, in space group Pnna, lies 7 meV per atom below the crystal.", "At its size, the gap in r²SCAN is typically 20 to 40% too narrow, by our tests, and can be under half the real one."]}, "run_times": {"this_property": ["Our DFT code, r²SCAN single point with Bader charges (8 atoms, 256 k-points): 17 s on 4 vCPUs (Intel Xeon)."]}}